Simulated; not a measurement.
{"material": "Fm-3m ScB₁₂(100) on I4/mmm Ba₄As₂O(001)", "family": "metals on semiconductors and insulators", "design": {"substrate": "Ba4As2O", "film": "ScB12", "fit": 1}, "method": "One abrupt interface between two stoichiometric slabs in vacuum, at 0 K, with the film strained to the substrate. Indices are on the axes of each space group's standard setting. Each crystal was relaxed beforehand in r²SCAN+rVV10 in VASP. The learned potential PET-MAD ranked its faces and endings, and with D3 chose the arrangement, and but for magnetic metals and some other magnets set the film's thinning and inner displacements and each slab's far face, which DFT holds as they are. r²SCAN+rVV10 in our DFT code (PAW, 480 eV, dipole correction) relaxed up to 6 Å on each side of the interface, and the same atoms of each slab alone, for up to three pairs of endings. The values are those of the pair with the highest work of separation less the cost of its two cuts, which is the potential's less what the bare slabs gain in DFT. Band edges are those of the unstrained bulk crystals in HSE06, plus any spin–orbit shift from r²SCAN in VASP, lined up by the atoms' potentials in each slab's middle, and followed to the interface along any field there.", "check_against_measurements": {"summary": "The barriers were compared with published measurements on 249 pairs, whatever face was measured and with a pair's two barriers related by its measured gap, and were 0.45 eV off for electrons and 0.53 for holes (root mean square), with the largest misses on wide gaps. Their differences between two substrates under one metal beat predicting none, though for electrons only narrowly without the gaps of over 5 eV, but those between two metals on one substrate didn't: they were 0.44 eV off against 0.38, though 70% of those measured at 0.2 eV or more had the right sign. The works were compared with those of 62 pairs, mostly from liquid drops on ceramics or glass and then raised by 28% (the median by which the solid metals' calculated surface energies exceed their liquids' measured surface tensions), and were 0.76 J/m² too high on average, most of all on nitrides, SiC and diamond, and their differences were worse than predicting none (1.04 against 0.54 J/m²). The dipole is unchecked. Where two metals' barriers were calculated to differ by 0.65 eV or more, the measured difference was typically a third of that, so a ranking of metals is the calculation's, and may not hold in real contacts. The 25 electron barriers that were calculated at 0.6 eV or less, with 1.5 eV or more for holes, were 0.5 eV too low on average. About a fifth of the library was added after this comparison: most of its magnets, ordered alloys and semimetals, every crystal of over 24 atoms, and those with Pr, Nd or a noble gas. Eleven electron barriers with those metals, seven of them Cr's, were then 0.77 eV off, or 0.43 without Cr on BN, which was 2.2 eV too low. Three more were stopped unfinished.", "properties": {"electron barrier": {"bar": "missed, with an error in a change of substrate of 0.63 eV, against a bar of 0.40 and 1.31 for predicting no change", "least_change_taken_as_resolved": "0.65 eV"}, "hole barrier": {"bar": "missed, with an error in a change of substrate of 0.80 eV, against a bar of 0.40 and 1.71 for predicting no change", "least_change_taken_as_resolved": "0.8 eV"}}, "failed": {"a barrier's change between two metals on one substrate": "an error of 0.44 eV, against a bar of 0.40 and 0.38 for predicting no change", "work of separation": "an error in a change of 1.04 J/m², against a bar of 0.45 and 0.54 for predicting no change"}}, "known_limit": "Against measurements of liquid metals on crystals with a gap, this method's works of separation did worse than predicting no change. They are those of ideal, clean faces, and can be many times the measured ones, above all on diamond, SiC and nitrides. Our DFT code often warns that a k-mesh, which is shifted off Γ, lacks the crystal's symmetry. For 107 bulk crystals with that warning, the HSE06 gaps were within 0.1 eV of VASP's. Its effect on the slabs is untested.", "warnings": ["Nothing tests how far the two crystals would react in time, or whether this interface could be grown. Other faces, endings or oxygen contents can give very different values."], "caution": "Some of these results are doubtful; see the notes after them.", "substrate": {"formula": "Ba4As2O", "space_group": "I4/mmm", "lattice_lengths_A": [5.136, 5.136, 17.242], "face": "(001)", "cells_in_the_ending": 1, "outer_planes_before_relaxing": "Ba, As at 0.7 Å", "on_the_relaxed_bare_face": "each element's outermost atom lies at a depth of 0.0 Å for Ba, 0.7 Å for As and 2.5 Å for O", "hse06_gap_eV": 1.13, "r2scan_rvv10_gap_without_spin_orbit_coupling_eV": 0.94, "spin_orbit_coupling_included": true, "bare_ionisation_energy_eV": 3.28, "bare_electron_affinity_eV": 2.15}, "film": {"formula": "ScB12", "space_group": "Fm-3m", "lattice_lengths_A": [7.398, 7.398, 7.398], "face": "(100)", "cells_in_the_ending": 1, "outer_planes_before_relaxing": "B₄, B₄ at 1.2 Å, ScB₄ at 2.4 Å", "on_the_relaxed_bare_face": "each element's outermost atom lies at a depth of 0.0 Å for B and 2.5 Å for Sc", "note": "The lattice lengths are the unstrained crystal's, and the bare levels the strained film's.", "bare_work_function_eV": 4.92}, "fit": "1 cell of ScB₁₂(100) on 1 of Ba₄As₂O(001), with [01-1] along [010], in 26.4 Å² and 60 atoms; the film is strained by −1.8% and −1.8% in the plane and +1.5% along its normal", "values": {"electron_barrier_eV": 0.62, "hole_barrier_eV": 0.52, "work_of_separation_J_per_m2": 1.65, "shortest_distance_across_A": 2.14, "interface_dipole_eV": 2.16}, "standard_errors": {}, "definitions": {"electron_barrier_eV": "The substrate's conduction edge less the Fermi level.", "hole_barrier_eV": "The Fermi level less the substrate's valence edge.", "work_of_separation_J_per_m2": "The energy to part the interface into two relaxed slabs, with the film still strained.", "shortest_distance_across_A": "The shortest distance between an atom of the substrate and one of the film.", "interface_dipole_eV": "How far joining raises the film's levels against the substrate's, from where a common vacuum level puts them."}, "search": ["the learned potential PET-MAD, with D3's dispersion, relaxed 32 placings of 2 pairs of endings, and has a work of separation of 1.77 J/m² for this one", "Ba₄As₂O ends, before relaxing and in one cell of its face, in Ba, As at 0.7 Å", "ScB₁₂ ends, before relaxing and in one cell of its face, in B₄, B₄ at 1.2 Å, ScB₄ at 2.4 Å"], "other_endings": ["in the same DFT with ScB₁₂ ending in ScB₄, B₄ at 1.3 Å, B₄ at 2.4 Å, which ranks 0.64 J/m² behind: electron barrier 0.55 eV, hole barrier 0.58 eV, dipole +1.46 eV and work of separation 1.04 J/m², with a bare work function of 4.15 eV for ScB₁₂ and B–Ba nearest across (its joined cell's furthest atom, of B, moved 0.41 Å; less sure, for a slab that may have changed form)"], "bonding": "shortest distance across 2.14 Å (B–As, the film's atom first); contacts within 1.17 times their covalent radii and 0.7 Å of both atoms' shortest: B–As 3.8 per nm² at 2.14 Å, B–Ba 19.0 per nm² at 2.78–3.18 Å", "structure": {"cell_A": [[5.136, 0.0, 0.0], [0.0, 5.136, 0.0], [0.0, 0.0, 50.4]], "symbols": "Ba As Ba Ba O As Ba Ba As Ba Ba O As Ba Ba As Ba Ba O As Ba Sc B B B B B B B B B B B B Sc B B B B B B B B B B B B Sc B B B B B B B B B B B B", "substrate_atoms": 21, "positions_from_the_learned_potential_A": [[0.0, 0.01, 7.58], [2.56, 2.57, 8.32], [2.57, 0.0, 10.56], [5.13, 2.57, 10.56], [0.0, 0.0, 10.15], [2.57, 2.57, 13.05], [0.0, 0.0, 13.73], [2.57, 2.57, 16.31], [0.0, 0.0, 16.99], [0.0, 2.57, 19.33], [2.57, 0.0, 19.33], [2.57, 2.57, 19.33], [0.0, 0.0, 21.68], [2.57, 2.57, 22.35], [0.0, 0.0, 24.94], [2.57, 2.57, 25.61], [2.56, 5.13, 27.91], [0.06, 2.58, 27.95], [5.12, 0.01, 27.63], [2.61, 2.52, 30.25], [4.72, 0.18, 31.06], [1.92, 3.73, 42.42], [4.2, 2.7, 42.82], [4.37, 4.33, 42.55], [2.94, 1.47, 42.81], [1.29, 1.3, 42.59], [0.27, 0.25, 41.66], [3.66, 2.0, 41.31], [3.54, 0.28, 41.57], [0.24, 2.12, 41.56], [1.0, 4.66, 40.32], [2.82, 2.84, 40.12], [2.75, 4.61, 40.27], [1.05, 2.91, 40.26], [4.45, 1.21, 38.96], [1.81, 0.34, 38.99], [1.82, 2.01, 38.97], [0.19, 3.85, 38.99], [3.65, 3.84, 38.97], [2.66, 3.0, 37.68], [1.11, 4.55, 37.64], [0.92, 2.83, 37.75], [2.83, 4.74, 37.76], [3.5, 2.16, 36.47], [0.27, 0.26, 36.42], [0.08, 1.99, 36.56], [3.67, 0.44, 36.56], [1.87, 3.79, 35.45], [4.37, 2.89, 35.17], [4.39, 4.59, 35.23], [2.77, 1.29, 35.17], [1.07, 1.27, 35.23], [0.05, 0.5, 33.92], [3.84, 1.82, 33.59], [3.45, 0.18, 33.95], [0.34, 2.21, 33.94], [1.1, 4.66, 33.18], [2.97, 2.66, 32.33], [2.62, 4.22, 32.93], [1.42, 3.09, 32.98]], "relaxed_positions_A": [[0.0, 0.01, 7.58], [2.56, 2.57, 8.32], [2.57, 0.0, 10.56], [5.13, 2.57, 10.56], [0.0, 0.0, 10.15], [2.57, 2.57, 13.05], [0.0, 0.0, 13.73], [2.57, 2.57, 16.31], [0.0, 0.0, 16.99], [0.0, 2.57, 19.33], [2.57, 0.0, 19.33], [2.57, 2.57, 19.33], [0.0, 0.0, 21.68], [2.57, 2.57, 22.35], [0.0, 0.0, 24.94], [2.57, 2.57, 25.61], [2.54, 5.13, 27.88], [0.04, 2.59, 27.92], [5.09, 0.03, 27.66], [2.58, 2.54, 30.26], [4.77, 0.22, 31.02], [1.91, 3.72, 42.43], [4.19, 2.69, 42.83], [4.36, 4.32, 42.56], [2.93, 1.46, 42.82], [1.28, 1.29, 42.6], [0.26, 0.24, 41.68], [3.65, 1.99, 41.33], [3.53, 0.27, 41.58], [0.23, 2.1, 41.57], [1.0, 4.64, 40.33], [2.81, 2.83, 40.13], [2.74, 4.59, 40.28], [1.04, 2.9, 40.28], [4.44, 1.2, 38.98], [1.8, 0.32, 39.01], [1.81, 2.0, 38.98], [0.18, 3.83, 39.0], [3.64, 3.82, 38.98], [2.65, 2.99, 37.69], [1.1, 4.54, 37.66], [0.92, 2.81, 37.77], [2.82, 4.72, 37.77], [3.48, 2.16, 36.46], [0.26, 0.24, 36.4], [0.07, 1.98, 36.56], [3.67, 0.44, 36.58], [1.86, 3.77, 35.47], [4.37, 2.88, 35.18], [4.35, 4.57, 35.22], [2.78, 1.25, 35.18], [1.09, 1.26, 35.23], [0.06, 0.47, 33.94], [3.86, 1.8, 33.59], [3.46, 0.18, 33.92], [0.36, 2.2, 33.95], [1.17, 4.66, 33.23], [3.0, 2.64, 32.35], [2.65, 4.2, 32.86], [1.46, 3.06, 32.97]], "largest_force_eV_per_A": 0.052}, "notes_on_the_results": {"warnings": ["ScB₁₂ has few states at its Fermi level, which its faces, strain or doping can therefore move, and it's calculated without spin–orbit coupling.", "In the joined cell, through much of the slab of ScB₁₂, some distances between neighbours have changed by about 0.3 Å beyond any strain, so it may no longer have the structure that is named."]}, "run_times": ["structure search with the learned potential PET-MAD and D3 (60 atoms): 226 s on 16 vCPUs (AMD EPYC).", "r²SCAN+rVV10 potentials and edges of a bulk crystal in our DFT code (7 atoms): 6 s on 16 vCPUs (AMD EPYC).", "HSE06 band edges of a bulk crystal in our DFT code (7 atoms): 10 s on 16 vCPUs (AMD EPYC).", "r²SCAN+rVV10 relaxation of a slab in our DFT code, 5 runs (21 to 60 atoms): 33 to 320 s each on 16 vCPUs (Intel Xeon).", "r²SCAN+rVV10 single point of a slab in our DFT code, 5 runs (21 to 60 atoms): 64 to 558 s each on 16 vCPUs (Intel Xeon)."]}